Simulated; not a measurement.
{"reaction": "MoF6 + Si(NH2)4 → Mo(NH2)F5 + SiF(NH2)3", "site": "Si(NH2)4 stands for an amino group. The surface is silicon nitride.", "what": "Exchange. It breaks Mo–F and Si–N, and makes Mo–N and Si–F.", "about": "In area-selective deposition, unwanted growth often starts at a few sites or flaws of the surface that should stay bare. This is one first reaction at such a site, of a precursor, a fragment of one, an inhibitor, a co-reactant or a by-product. The second reactant is a small molecule that stands for one site of a surface, and its other groups only cap the bonds that would go on into the solid. It's free in the gas, so it lacks the solid's stiffness, crowding and neighbouring sites, and a cap that bends round and binds can set a value or a trend. Each molecule is taken as a monomer, though some dimerise, as many of Al's do. The entropies and rates are those of two free molecules, so they don't give a chance of sticking to a surface. The reaction was listed by rule, so the same pair may react faster in another way, and its molecules may never have been made. A complex may be held by a cap, and needn't be the lowest. Formulas show which atoms were joined at the start, and no multiple bonds.", "method": {"program": "PySCF 2.15.1, in Gaussian basis sets with density fitting. Elements beyond Kr have scalar-relativistic core potentials, and lighter ones no relativity.", "search": "The learned potential OrbMol-v2 searched each molecule's shapes, conformers and spins. It sought the path from random guesses with the bonds half made, and by drawing the free molecules together, and followed each saddle down on both sides. Isomers of one complex are taken to interconvert freely.", "structures": "The lowest few forms of each molecule and the lowest path's saddles were relaxed in ωB97X-D3(BJ), in def2-TZVP with def2-SVP on C and H. So were that path's intermediates, and the reactants' complex and the deepest one where the potential binds them by over 34 kJ/mol, in one whole spin. That functional also gave the harmonic vibrations (by finite differences), the dipoles, the Mayer bond orders and the Hirshfeld charges, whose free atoms are spherical, spin-restricted Hartree–Fock ones.", "energies": "Single points on those structures in def2-TZVPD, with no counterpoise correction. ωB97M-V is the main method, and each molecule has the spin that is lowest in it. Open shells are unrestricted, and so is a singlet saddle, pair's complex or molecule with a partly filled d shell, where ωB97X-D3(BJ) finds that lower. Those states were tested for stability only in that functional, from which the others start. The d⁰ molecules of Cr, Ru and Os were tested too, unless a doubt says otherwise, but are taken as open shells only where all four functionals prefer that by 8 kJ/mol or more, since exact exchange favours it. Other singlet molecules are restricted and untested. r²SCAN has no exact exchange, and usually puts barriers too low. Spin–orbit coupling is left out, but for the levels of free O, OH and halogen atoms, which are from separate first-order PBE0 runs in our DFT code.", "CCSD(T)": "On restricted Hartree–Fock orbitals with a frozen core, in def2-TZVPP, plus MP2's change on going to def2-QZVPP. It isn't extrapolated to a complete basis. Transition metals' outer s and p shells, and the d shells of Ga to Br and In to I, are correlated in these valence bases with no counterpoise correction, which overbinds their saddles and complexes (by up to 26 kJ/mol, or 39%, in a few tests in MP2).", "thermal_terms": "Ideal gases at 1 bar, of rigid rotors with unscaled harmonic vibrations, each in one conformer. The entropy of modes under about 100 cm⁻¹ is damped by Grimme's formula. All the methods share these terms.", "rates": "Transition-state theory from the free reactants over each saddle, with Eckart's tunnelling. That is in series with their meeting, as hard spheres 5 Å across, and with the products' parting, by detailed balance with such a meeting (or for a single product, with its falling apart at kT/h). They're forward rates, in the limit of high pressure, with any complex in a steady state. An error of 10 kJ/mol changes one eightfold at 300 °C. The shared entropies' error can be tenfold too, and isn't in the spread."}, "known_errors": ["Against measurements on small molecules, ωB97M-V missed three of our five marks. Its reaction enthalpies are off by 7 kJ/mol on average (8%) in 27 cases with no transition metal, which passed, and by 20 (24%) in 14 with one, which missed. Its 16 rates of abstraction are off threefold on average, which passed. Its 12 other rates are off twentyfold, and their changes between like cases by 106%, which missed. The worst are its only two of transition metals: Ti(NMe2)4 with NH3 is ten million times too slow, for no known reason, and Fe(CO)4 with H2, which changes spin, 20,000 times too fast. Its 20 activation energies are off by 7 kJ/mol (42%), which missed. In that order CCSD(T), which lacks that Ti case, is off by 6%, 16%, elevenfold, eightfold and 21%. Four more cases have no calculated rate. Nearly all the rates are of silanes and germanes, and none is of Mo, W, Ru, Rh or Ir, nor of an exchange between centres, a silylation, an addition to an oxo or a transfer of O.", "In 47 random cases with a rate, most of them small, a separate search from other random starts gave one over ten times higher in 1 (2%), by 300,000 times, and over ten times lower in 2.", "DFT refines only the potential's lowest saddle for a stage, unless that fails. ", "No site's model was checked against a measurement on a surface. So a small difference between two sites may be chance."], "molecules": {"MoF6": {"spin": "singlet", "reacting_bonds": ["Mo–F 1.82 Å, order 0.97"], "charges_e": ["Mo +1.15"], "dipole_D": 0.0, "symmetry_number": 24}, "Si(NH2)4": {"spin": "singlet", "reacting_bonds": ["Si–N 1.72 Å, order 1.18"], "charges_e": ["Si +0.46"], "dipole_D": 0.01, "symmetry_number": 4}, "Mo(NH2)F5": {"spin": "singlet", "reacting_bonds": ["Mo–N 1.91 Å, order 1.37"], "charges_e": ["Mo +1.07"], "dipole_D": 4.16, "symmetry_number": 1}, "SiF(NH2)3": {"spin": "singlet", "reacting_bonds": ["Si–F 1.61 Å, order 1.09"], "charges_e": ["Si +0.50"], "dipole_D": 2.21, "symmetry_number": 1}}, "reaction_enthalpy_at_298_K_kJ_mol": {"ωB97M-V": -66.1, "PW6B95-D3(BJ)": -73.8, "PBE0-D3(BJ)": -66.4, "r²SCAN-D4": -58.9, "CCSD(T)": -83.3, "range": "24.4 kJ/mol, 35% of their mean size", "signs": "agree"}, "of_which_zero_point_kJ_mol": 0.4, "reaction_entropy_at_298_K_J_mol_K": 37.2, "ωB97M-V_reaction_free_energy_at_1_bar_kJ_mol": {"100 °C": -79.9, "200 °C": -83.4, "300 °C": -86.8, "400 °C": -90.2}, "paths": [{"whole_spin": "singlet", "tries": 224, "path": "The lowest found. A lower one may exist.", "stages": [{"saddle_between": "the reactants' complex and the products' complex, by descents on the potential, whose saddle is like this one", "imaginary_mode_cm-1": "115i", "enthalpy_over_the_free_reactants_at_298_K_kJ_mol": {"ωB97M-V": 13.5, "PW6B95-D3(BJ)": 8.7, "PBE0-D3(BJ)": 18.8, "r²SCAN-D4": 14.3, "range": "10.1 kJ/mol, 73% of their mean size", "signs": "agree"}, "of_which_zero_point_kJ_mol": 13.3, "entropy_at_298_K_J_mol_K": -183.2, "parting": ["Mo–F 2.02 Å, order 0.58", "Si–N 1.94 Å, order 0.72"], "forming": ["Mo–N 2.14 Å, order 0.79", "Si–F 1.99 Å, order 0.37"], "charge_on_the_first_reactants_atoms_e": -0.14, "structure_Å": "Mo 0.00 0.00 0.00; F -1.37 0.81 -0.91; F -0.12 -1.82 -0.18; F 0.62 -0.12 -1.73; F 0.00 1.59 0.93; F -1.67 -0.41 1.05; F 1.83 0.22 0.20; N -2.96 -1.06 3.18; H -3.58 -0.34 2.83; H -3.34 -1.96 2.96; Si -1.25 -0.82 2.95; N 0.42 -0.69 1.98; H 1.09 -0.07 2.42; H 0.87 -1.60 1.88; N -1.02 0.70 3.70; H -0.41 1.42 3.35; H -1.76 1.07 4.28; N -0.77 -2.36 3.56; H 0.18 -2.64 3.69; H -1.38 -2.83 4.21"}], "lowest_complexes_found": [{"what": "the products' complex", "enthalpy_over_the_free_reactants_at_298_K_kJ_mol": {"ωB97M-V": -106.0, "PW6B95-D3(BJ)": -114.5, "PBE0-D3(BJ)": -112.4, "r²SCAN-D4": -102.8, "range": "11.7 kJ/mol, 11% of their mean size", "signs": "agree"}, "entropy_at_298_K_J_mol_K": -127.7, "parting": ["Mo–F 5.16 Å, order 0.00", "Si–N 3.59 Å, order 0.00"], "forming": ["Mo–N 1.88 Å, order 1.49", "Si–F 1.61 Å, order 1.09"], "charge_on_the_first_reactants_atoms_e": -0.29}, {"what": "the reactants' complex", "enthalpy_over_the_free_reactants_at_298_K_kJ_mol": {"ωB97M-V": -60.8, "PW6B95-D3(BJ)": -66.1, "PBE0-D3(BJ)": -57.4, "r²SCAN-D4": -61.4, "range": "8.7 kJ/mol, 14% of their mean size", "signs": "agree"}, "entropy_at_298_K_J_mol_K": -162.1, "parting": ["Mo–F 1.87 Å, order 0.89", "Si–N 1.82 Å, order 0.85"], "forming": ["Mo–N 2.24 Å, order 0.65", "Si–F 2.83 Å, order 0.03"], "charge_on_the_first_reactants_atoms_e": -0.25}]}], "rates": {"°C": [100, 200, 300, 400], "log10_rate_constant_cm3_per_molecule_and_s": {"ωB97M-V": [-17.9, -17.4, -17.1, -16.8], "PW6B95-D3(BJ)": [-17.3, -16.9, -16.6, -16.5], "PBE0-D3(BJ)": [-18.7, -18.0, -17.6, -17.2], "r²SCAN-D4": [-18.0, -17.5, -17.2, -16.9], "range": [1.4, 1.1, 1.0, 0.7]}, "ωB97M-V_log10_chance_per_collision": [-8.4, -7.9, -7.6, -7.4], "ωB97M-V_limited_at_300_°C_by": "a saddle", "ωB97M-V_tunnelling_factor_at_the_highest_saddle": [1.0, 1.0, 1.0, 1.0]}, "run_times": ["search over shapes, conformers and spins, with the learned potential OrbMol-v2, 4 runs (7 to 13 atoms): 24 to 51 s each on 4 vCPUs (AMD EPYC).", "ωB97X-D3(BJ) relaxations and vibrations, and single points in four functionals, in PySCF, 4 runs (7 to 13 atoms): 194 to 446 s each on 8 vCPUs (AMD EPYC, Intel Xeon).", "search for a reaction's path, with the learned potential OrbMol-v2, 2 runs (20 atoms): 429 to 928 s each on 16 vCPUs (AMD EPYC, Intel Xeon).", "ωB97X-D3(BJ) saddle search and vibrations, and single points in four functionals, in PySCF (20 atoms): 1,640 s on 32 vCPUs (AMD EPYC).", "ωB97X-D3(BJ) relaxation of a complex, its vibrations, and single points in four functionals, in PySCF, 2 runs (20 atoms): 1,565 to 1,961 s each on 32 vCPUs (Intel Xeon).", "CCSD(T) in a triple-zeta basis, and MP2 in that and a quadruple-zeta one, in PySCF, 2 runs (7 to 9 atoms): 585 to 1,041 s each on 16 vCPUs (AMD EPYC, Intel Xeon).", "CCSD(T) in a triple-zeta basis, and MP2 in that and a quadruple-zeta one, in PySCF, 2 runs (11 to 13 atoms): 344 to 657 s each on 8 vCPUs (AMD EPYC, Intel Xeon)."]}